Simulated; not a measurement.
{"material": "P6₃/mmc Pt₂Si₃(0001) on P-3m1 HfSe₂(0001)", "family": "metals on semiconductors and insulators", "design": {"substrate": "HfSe2", "film": "Pt2Si3", "fit": 1}, "method": "One abrupt interface between two stoichiometric slabs in vacuum, at 0 K, with the film strained to the substrate. Indices are on the axes of each space group's standard setting. Each crystal was relaxed beforehand in r²SCAN+rVV10 in VASP. The learned potential PET-MAD ranked its faces and endings, and with D3 chose the arrangement, and but for magnetic metals and some other magnets set the film's thinning and inner displacements and each slab's far face, which DFT holds as they are. r²SCAN+rVV10 in our DFT code (PAW, 480 eV, dipole correction) relaxed up to 6 Å on each side of the interface, and the same atoms of each slab alone, for up to three pairs of endings. The values are those of the pair with the highest work of separation less the cost of its two cuts, which is the potential's less what the bare slabs gain in DFT. Band edges are those of the unstrained bulk crystals in HSE06, plus any spin–orbit shift from r²SCAN in VASP, lined up by the atoms' potentials in each slab's middle, and followed to the interface along any field there.", "check_against_measurements": {"summary": "The barriers were compared with published measurements on 249 pairs, whatever face was measured and with a pair's two barriers related by its measured gap, and were 0.45 eV off for electrons and 0.53 for holes (root mean square), with the largest misses on wide gaps. Their differences between two substrates under one metal beat predicting none, though for electrons only narrowly without the gaps of over 5 eV, but those between two metals on one substrate didn't: they were 0.44 eV off against 0.38, though 70% of those measured at 0.2 eV or more had the right sign. The works were compared with those of 62 pairs, mostly from liquid drops on ceramics or glass and then raised by 28% (the median by which the solid metals' calculated surface energies exceed their liquids' measured surface tensions), and were 0.76 J/m² too high on average, most of all on nitrides, SiC and diamond, and their differences were worse than predicting none (1.04 against 0.54 J/m²). The dipole is unchecked. Where two metals' barriers were calculated to differ by 0.65 eV or more, the measured difference was typically a third of that, so a ranking of metals is the calculation's, and may not hold in real contacts. The 25 electron barriers that were calculated at 0.6 eV or less, with 1.5 eV or more for holes, were 0.5 eV too low on average. About a fifth of the library was added after this comparison: most of its magnets, ordered alloys and semimetals, every crystal of over 24 atoms, and those with Pr, Nd or a noble gas. Eleven electron barriers with those metals, seven of them Cr's, were then 0.77 eV off, or 0.43 without Cr on BN, which was 2.2 eV too low. Three more were stopped unfinished.", "properties": {"electron barrier": {"bar": "missed, with an error in a change of substrate of 0.63 eV, against a bar of 0.40 and 1.31 for predicting no change", "least_change_taken_as_resolved": "0.65 eV"}, "hole barrier": {"bar": "missed, with an error in a change of substrate of 0.80 eV, against a bar of 0.40 and 1.71 for predicting no change", "least_change_taken_as_resolved": "0.8 eV"}}, "failed": {"a barrier's change between two metals on one substrate": "an error of 0.44 eV, against a bar of 0.40 and 0.38 for predicting no change", "work of separation": "an error in a change of 1.04 J/m², against a bar of 0.45 and 0.54 for predicting no change"}}, "known_limit": "Against measurements of liquid metals on crystals with a gap, this method's works of separation did worse than predicting no change. They are those of ideal, clean faces, and can be many times the measured ones, above all on diamond, SiC and nitrides.", "warnings": ["Nothing tests how far the two crystals would react in time, or whether this interface could be grown. Other faces, endings or oxygen contents can give very different values."], "caution": "Some of these results are doubtful; see the notes after them.", "substrate": {"formula": "HfSe2", "space_group": "P-3m1", "lattice_lengths_A": [3.755, 3.755, 6.19], "face": "(0001)", "cells_in_the_ending": 1, "outer_planes_before_relaxing": "Se, Hf at 1.6 Å", "on_the_relaxed_bare_face": "each element's outermost atom lies at a depth of 0.0 Å for Se and 1.6 Å for Hf", "hse06_gap_eV": 1.0, "r2scan_rvv10_gap_without_spin_orbit_coupling_eV": 0.78, "spin_orbit_coupling_included": true, "bare_ionisation_energy_eV": 5.87, "bare_electron_affinity_eV": 4.87}, "film": {"formula": "Pt2Si3", "space_group": "P6_3/mmc", "lattice_lengths_A": [3.903, 3.903, 12.003], "face": "(0001)", "cells_in_the_ending": 1, "outer_planes_before_relaxing": "Si, Pt at 0.9 Å, Si at 2.2 Å", "on_the_relaxed_bare_face": "each element's outermost atom lies at a depth of 0.0 Å for Si and 0.8 Å for Pt", "note": "The lattice lengths are the unstrained crystal's, and the bare levels the strained film's.", "bare_work_function_eV": 3.85}, "fit": "1 cell of Pt₂Si₃(0001) on 1 of HfSe₂(0001), with [2-1-10] along [11-20], in 12.2 Å² and 22 atoms; the film is strained by −3.8% and −3.8% in the plane and +3.2% along its normal", "values": {"electron_barrier_eV": 0.14, "hole_barrier_eV": 0.86, "work_of_separation_J_per_m2": 1.2, "shortest_distance_across_A": 2.44, "interface_dipole_eV": -1.15}, "standard_errors": {"electron_barrier_eV": 0.2, "hole_barrier_eV": 0.2, "interface_dipole_eV": 0.2}, "definitions": {"electron_barrier_eV": "The substrate's conduction edge less the Fermi level.", "hole_barrier_eV": "The Fermi level less the substrate's valence edge.", "work_of_separation_J_per_m2": "The energy to part the interface into two relaxed slabs, with the film still strained.", "shortest_distance_across_A": "The shortest distance between an atom of the substrate and one of the film.", "interface_dipole_eV": "How far joining raises the film's levels against the substrate's, from where a common vacuum level puts them.", "standard_errors": "Rough allowances for tied endings, a field in a slab, charge in r²SCAN's bands or a semimetal's gap on the k-mesh. They aren't statistical, and leave out the method's own error."}, "search": ["the learned potential PET-MAD, with D3's dispersion, relaxed 48 placings of 3 pairs of endings, and has a work of separation of 1.07 J/m² for this one", "HfSe₂ ends, before relaxing and in one cell of its face, in Se, Hf at 1.6 Å", "Pt₂Si₃ ends, before relaxing and in one cell of its face, in Si, Pt at 0.9 Å, Si at 2.2 Å"], "other_endings": ["in the same DFT with Pt₂Si₃ ending in Pt, Si at 0.9 Å, Si at 2.4 Å, which ranks 0.17 J/m² behind: electron barrier 0.15 eV, hole barrier 0.85 eV, dipole −0.34 eV and work of separation 1.31 J/m², with a bare work function of 4.67 eV for Pt₂Si₃ and Pt–Se nearest across (its joined cell's furthest atom, of Pt, moved 0.14 Å; less sure, for charge in r²SCAN's own bands)", "in the same DFT with Pt₂Si₃ ending in Si, Pt at 1.4 Å, Si at 2.2 Å, which ranks 0.33 J/m² behind: electron barrier 0.13 eV, hole barrier 0.86 eV, dipole −0.81 eV and work of separation 1.18 J/m², with a bare work function of 4.19 eV for Pt₂Si₃ and Si–Se nearest across (its joined cell's furthest atom, of Si, moved 0.29 Å; less sure, for charge in r²SCAN's own bands)"], "bonding": "shortest distance across 2.44 Å (Si–Se, the film's atom first); contacts within 1.17 times their covalent radii and 0.7 Å of both atoms' shortest: Si–Se 8.2 per nm² at 2.44 Å", "structure": {"cell_A": [[3.755, 0.0, 0.0], [-1.877, 3.252, 0.0], [0.0, 0.0, 48.0]], "symbols": "Se Hf Se Se Hf Se Se Hf Se Se Hf Se Si Pt Si Pt Si Si Pt Si Pt Si", "substrate_atoms": 12, "positions_from_the_learned_potential_A": [[1.87, 1.08, 6.59], [1.87, 3.25, 8.14], [-0.0, 2.17, 9.69], [1.88, 1.08, 12.8], [0.0, 0.0, 14.35], [-0.0, 2.17, 15.91], [1.88, 1.08, 18.99], [0.0, 0.0, 20.54], [-0.0, 2.17, 22.1], [1.87, 1.08, 25.11], [1.87, 3.25, 26.62], [-0.01, 2.17, 28.23], [1.85, 1.07, 41.41], [-0.03, 2.16, 40.56], [1.85, 3.24, 39.19], [-0.03, 2.15, 37.8], [1.85, 1.07, 36.81], [-0.03, 2.15, 35.36], [1.85, 1.07, 34.38], [1.86, 3.24, 32.97], [1.87, 1.08, 31.62], [-0.01, 2.16, 30.69]], "relaxed_positions_A": [[1.87, 1.08, 6.59], [1.87, 3.25, 8.14], [-0.0, 2.17, 9.69], [1.88, 1.08, 12.8], [0.0, 0.0, 14.35], [0.0, 2.17, 15.91], [1.88, 1.08, 18.99], [0.0, 0.0, 20.54], [0.0, 2.17, 22.1], [1.86, 1.08, 25.13], [1.87, 3.25, 26.65], [-0.01, 2.16, 28.26], [1.83, 1.09, 41.42], [-0.05, 2.18, 40.57], [1.83, 3.26, 39.19], [-0.04, 2.17, 37.8], [1.84, 1.09, 36.81], [0.0, 2.15, 35.36], [1.89, 1.06, 34.37], [1.87, 3.24, 33.0], [1.87, 1.07, 31.64], [-0.01, 2.16, 30.7]], "largest_force_eV_per_A": 0.02}, "notes_on_the_results": {"warnings": ["The Fermi level has reached r²SCAN's own conduction band, whose carriers hold it back, so the barriers are less sure. The edges are read just behind the relaxed atoms."]}, "run_times": ["structure search with the learned potential PET-MAD and D3 (22 atoms): 80 s on 16 vCPUs (AMD EPYC).", "r²SCAN+rVV10 potentials and edges of a bulk crystal in our DFT code (3 atoms): 3 s on 16 vCPUs (AMD EPYC).", "HSE06 band edges of a bulk crystal in our DFT code (3 atoms): 6 s on 16 vCPUs (AMD EPYC).", "r²SCAN+rVV10 relaxation of a slab in our DFT code, 7 runs (10 to 22 atoms): 22 to 127 s each on 16 vCPUs (Intel Xeon).", "r²SCAN+rVV10 single point of a slab in our DFT code, 7 runs (10 to 22 atoms): 6 to 96 s each on 16 vCPUs (AMD EPYC, Intel Xeon)."]}